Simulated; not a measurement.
{"formula": "In2ZrS3", "space_group": "P2_1/m", "property": "effective masses", "method": {"name": "r²SCAN+rVV10 without spin–orbit coupling or phonons, as the bare bands' conductivity masses, averaged over each edge's carriers at 300 K", "program": "The DFT code and BoltzTraP2 26.3.1", "known_error": "In our tests against HSE06 with spin–orbit coupling, r²SCAN's mean masses were 8% off for the electrons of 12 semiconductors and 13% off for the holes of nine, which were mostly too light."}, "notes": ["A carrier's mass is the harmonic mean over directions.", "The distance to the next band is the least at one k-point, among the states within 0.1 eV of the edge.", "Coordinates of k are in the reciprocal axes of the conventional cell."], "caution": "The crystal's structure or ground state is in some doubt; see the notes after the results.", "values": {"electron_mass_mₑ": 0.7, "electron_masses_by_direction_mₑ": {"along b": 0.3, "at 7° from c": 1.6, "at 7° from the normal to the bc plane": 3.1}, "electron_density_of_states_mass_mₑ": 2.5, "effective_density_of_conduction_states_at_300_K_per_cm3": 9.7e+19, "conduction_bottom_at": "near k = (0.5, 0.46, −0.5)", "distance_to_the_next_conduction_band_eV": 0.0, "hole_mass_mₑ": 0.39, "hole_masses_by_direction_mₑ": {"at 3° from c": 0.17, "along b": 1.1, "at 3° from the normal to the bc plane": 1.2}, "hole_density_of_states_mass_mₑ": 1.0, "effective_density_of_valence_states_at_300_K_per_cm3": 2.6e+19, "valence_top_at": "near k = (0.25, 0.02, −0.54)", "distance_to_the_next_valence_band_eV": 1.1}, "structure": {"cell": {"a": 8.875, "b": 3.709, "c": 9.068, "beta": 99.95}, "sites": [["In", "2e", -0.0043, 0.25, 0.1807], ["In", "2e", 0.751, 0.25, 0.5501], ["Zr", "2e", 0.4094, 0.25, 0.8257], ["S", "2e", 0.1516, 0.25, 0.6613], ["S", "2e", 0.4959, 0.25, 0.3281], ["S", "2e", 0.6767, 0.25, 0.0057]], "relaxed_in": "r²SCAN+rVV10", "starting_structure": "a guess, made by putting other elements into another crystal's structure, and relaxing or resizing it with learned potentials"}, "ground_state": {"method": "r²SCAN+rVV10", "program": "dft", "energy_above_hull_meV_per_atom": 32, "magnetic_order": "none"}, "notes_on_the_results": {"notes": ["The remaining notes are on the crystal's structure and ground state.", "The crystal's relaxation moved far from the starting structure.", "In r²SCAN+rVV10, a gap as narrow as this crystal's is often half the real one, or less."]}, "run_times": {"this_property": ["r²SCAN+rVV10 single point with band energies, 6 runs (12 atoms, 84 k-points): from 8 s (bands at 56 k-points) to 20 s (bands at 320 k-points) on 16 vCPUs (AMD EPYC), summing to 88 s.", "r²SCAN+rVV10 single point with band energies (12 atoms, 84 k-points, bands at 2 k-points): 9 s on 4 vCPUs (AMD EPYC).", "BoltzTraP2, band interpolation and Boltzmann transport (12 atoms, 3 bands, 794 irreducible k-points): 26 s on 4 vCPUs (Intel Xeon).", "Together these used 26 vCPU-minutes."]}}